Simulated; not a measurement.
{"formula": "Nb3Mn3Ge2Si", "space_group": "P-62m", "property": "Bader charges", "method": {"name": "r²SCAN, with Bader's analysis of the density", "program": "our DFT code", "known_error": "In our tests on over 100 crystals, our DFT code's and VASP's mean charges of an element differed by 0.01 e in the median, and by about 0.3 e at most, in perchlorates, where our DFT code's match a calculation with all the electrons."}, "notes": ["A Bader charge is not an oxidation state: in a salt it's usually smaller, and in an alloy it also counts how the atoms share the space.", "Our own script averages the atoms' charges, and gives any maximum of the density on a bond between two like atoms of a non-metal or metalloid to those atoms.", "Electrons between the atoms, as in an electride, count as an atom's unless the density has a maximum there.", "The remaining notes are on the crystal's structure and ground state.", "A non-collinear magnetic order, of which none was calculated, may be lower.", "r²SCAN can give a metal moments that are too large, or that the real one lacks, and can choose the wrong order.", "r²SCAN's large moments on Mn made several metals' volumes over 5% too large in our tests."], "caution": "The crystal's structure or ground state is in some doubt; see the notes after the results.", "values": {"mean_charges_e": {"Nb": 0.94, "Mn": 0.27, "Ge": -1.29, "Si": -1.06}, "mean_basin_volumes_Å3": {"Nb": 15.2, "Mn": 12.3, "Ge": 18.5, "Si": 16.2}}, "structure": {"cell": {"a": 6.592, "c": 3.607}, "sites": [["Nb", "3f", 0.4076, 0, 0], ["Mn", "3g", 0.7564, 0, 0.5], ["Ge", "2d", "1/3", "2/3", 0.5], ["Si", "1a", 0, 0, 0]], "relaxed_in": "r²SCAN", "starting_structure": "a guess, made by putting other elements into another crystal's structure, and relaxing or resizing it with learned potentials"}, "ground_state": {"method": "r²SCAN", "program": "our DFT code", "energy_above_hull_meV_per_atom": 0, "magnetic_order": "antiferromagnetic"}, "notes_on_the_results": {"notes": ["The remaining notes are on the crystal's structure and ground state.", "In its magnetic order, a distortion shifts atoms by up to 0.02 Å, which is averaged out in the structure that is given."]}, "run_times": {"this_property": ["Our DFT code, r²SCAN single point with Bader charges (18 atoms, 360 k-points, spin-polarised): 79 s on 16 vCPUs (AMD EPYC)."]}}